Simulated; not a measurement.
{"material": "Pnma TiSi(210) on I-42m Zr₃GeO₈(001)", "family": "metals on semiconductors and insulators", "design": {"substrate": "Zr3GeO8", "film": "TiSi", "fit": 1}, "method": "One abrupt interface between two stoichiometric slabs in vacuum, at 0 K, with the film strained to the substrate. Indices are on the axes of each space group's standard setting. Each crystal was relaxed beforehand in r²SCAN+rVV10 in VASP. The learned potential PET-MAD ranked its faces and endings, and with D3 chose the arrangement, and but for magnetic metals and some other magnets set the film's thinning and inner displacements and each slab's far face, which DFT holds as they are. r²SCAN+rVV10 in our DFT code (PAW, 480 eV, dipole correction) relaxed up to 6 Å on each side of the interface, and the same atoms of each slab alone, for up to three pairs of endings. The values are those of the pair with the highest work of separation less the cost of its two cuts, which is the potential's less what the bare slabs gain in DFT. Band edges are those of the unstrained bulk crystals in HSE06, plus any spin–orbit shift from r²SCAN in VASP, lined up by the atoms' potentials in each slab's middle, and followed to the interface along any field there.", "check_against_measurements": {"summary": "The barriers were compared with published measurements on 249 pairs, whatever face was measured and with a pair's two barriers related by its measured gap, and were 0.45 eV off for electrons and 0.53 for holes (root mean square), with the largest misses on wide gaps. Their differences between two substrates under one metal beat predicting none, though for electrons only narrowly without the gaps of over 5 eV, but those between two metals on one substrate didn't: they were 0.44 eV off against 0.38, though 70% of those measured at 0.2 eV or more had the right sign. The works were compared with those of 62 pairs, mostly from liquid drops on ceramics or glass and then raised by 28% (the median by which the solid metals' calculated surface energies exceed their liquids' measured surface tensions), and were 0.76 J/m² too high on average, most of all on nitrides, SiC and diamond, and their differences were worse than predicting none (1.04 against 0.54 J/m²). The dipole is unchecked. Where two metals' barriers were calculated to differ by 0.65 eV or more, the measured difference was typically a third of that, so a ranking of metals is the calculation's, and may not hold in real contacts. The 25 electron barriers that were calculated at 0.6 eV or less, with 1.5 eV or more for holes, were 0.5 eV too low on average. About a fifth of the library was added after this comparison: most of its magnets, ordered alloys and semimetals, every crystal of over 24 atoms, and those with Pr, Nd or a noble gas. Eleven electron barriers with those metals, seven of them Cr's, were then 0.77 eV off, or 0.43 without Cr on BN, which was 2.2 eV too low. Three more were stopped unfinished.", "properties": {"electron barrier": {"bar": "missed, with an error in a change of substrate of 0.63 eV, against a bar of 0.40 and 1.31 for predicting no change", "least_change_taken_as_resolved": "0.65 eV"}, "hole barrier": {"bar": "missed, with an error in a change of substrate of 0.80 eV, against a bar of 0.40 and 1.71 for predicting no change", "least_change_taken_as_resolved": "0.8 eV"}}, "failed": {"a barrier's change between two metals on one substrate": "an error of 0.44 eV, against a bar of 0.40 and 0.38 for predicting no change", "work of separation": "an error in a change of 1.04 J/m², against a bar of 0.45 and 0.54 for predicting no change"}}, "known_limit": "Against measurements of liquid metals on crystals with a gap, this method's works of separation did worse than predicting no change. They are those of ideal, clean faces, and can be many times the measured ones, above all on diamond, SiC and nitrides. Our DFT code often warns that a k-mesh, which is shifted off Γ, lacks the crystal's symmetry. For 107 bulk crystals with that warning, the HSE06 gaps were within 0.1 eV of VASP's. Its effect on the slabs is untested.", "warnings": ["Nothing tests how far the two crystals would react in time, or whether this interface could be grown. Other faces, endings or oxygen contents can give very different values."], "substrate": {"formula": "Zr3GeO8", "space_group": "I-42m", "lattice_lengths_A": [5.009, 5.009, 10.454], "face": "(001)", "cells_in_the_ending": 1, "outer_planes_before_relaxing": "O₂, Zr₂ at 1.0 Å, O₂ at 1.9 Å, O₂ at 2.6 Å", "on_the_relaxed_bare_face": "each element's outermost atom lies at a depth of 0.0 Å for O, 0.9 Å for Zr and 3.6 Å for Ge", "hse06_gap_eV": 5.72, "r2scan_rvv10_gap_without_spin_orbit_coupling_eV": 4.58, "spin_orbit_coupling_included": true, "bare_ionisation_energy_eV": 8.82, "bare_electron_affinity_eV": 3.11}, "film": {"formula": "TiSi", "space_group": "Pnma", "lattice_lengths_A": [6.5, 3.627, 4.988], "face": "(210)", "cells_in_the_ending": 1, "outer_planes_before_relaxing": "Ti₂Si₂, Ti₂Si₂ at 0.7 Å, Ti₂Si₂ at 2.5 Å", "on_the_relaxed_bare_face": "each element's outermost atom lies at a depth of 0.0 Å for Si and 0.4 Å for Ti", "note": "The lattice lengths are the unstrained crystal's, and the bare levels the strained film's.", "bare_work_function_eV": 4.47}, "fit": "1 cell of TiSi(210) on 2 of Zr₃GeO₈(001), with [001] along [100], in 50.2 Å² and 136 atoms; the film is strained by +2.9% and +0.4% in the plane and −0.3% along its normal", "values": {"electron_barrier_eV": 1.51, "hole_barrier_eV": 4.21, "work_of_separation_J_per_m2": 1.68, "shortest_distance_across_A": 1.93, "interface_dipole_eV": -0.14}, "standard_errors": {"work_of_separation_J_per_m2": 0.01, "electron_barrier_eV": 0.05, "hole_barrier_eV": 0.05, "interface_dipole_eV": 0.13}, "definitions": {"electron_barrier_eV": "The substrate's conduction edge less the Fermi level.", "hole_barrier_eV": "The Fermi level less the substrate's valence edge.", "work_of_separation_J_per_m2": "The energy to part the interface into two relaxed slabs, with the film still strained.", "shortest_distance_across_A": "The shortest distance between an atom of the substrate and one of the film.", "interface_dipole_eV": "How far joining raises the film's levels against the substrate's, from where a common vacuum level puts them.", "standard_errors": "Rough allowances for tied endings, a field in a slab, charge in r²SCAN's bands or a semimetal's gap on the k-mesh. They aren't statistical, and leave out the method's own error."}, "search": ["the learned potential PET-MAD, with D3's dispersion, relaxed 32 placings of 2 pairs of endings, and has a work of separation of 2.04 J/m² for this one", "Zr₃GeO₈ ends, before relaxing and in one cell of its face, in O₂, Zr₂ at 1.0 Å, O₂ at 1.9 Å, O₂ at 2.6 Å", "TiSi ends, before relaxing and in one cell of its face, in Ti₂Si₂, Ti₂Si₂ at 0.7 Å, Ti₂Si₂ at 2.5 Å"], "other_endings": ["in the same DFT with Zr₃GeO₈ ending in O₂, ZrGe at 0.9 Å, O₂ at 1.9 Å, O₂ at 2.6 Å, which ranks 0.02 J/m² behind: electron barrier 1.41 eV, hole barrier 4.30 eV, dipole +0.12 eV and work of separation 1.66 J/m², with a bare ionisation energy of 8.66 eV for Zr₃GeO₈ and Ti–O nearest across (its joined cell's furthest atom, of O, moved 1.10 Å; less sure, for the start of a reaction or of mixing)", "another pair of endings ties with the first, in this ranking or in the potential's alone, so its values could have come first"], "bonding": "shortest distance across 1.93 Å (Ti–O, the film's atom first); contacts within 1.17 times their covalent radii and 0.7 Å of both atoms' shortest: Ti–O 8.0 per nm² at 1.93–2.13 Å, Si–Zr 6.0 per nm² at 2.84–3.13 Å", "structure": {"cell_A": [[5.009, 0.0, 0.0], [0.0, 10.018, 0.0], [0.0, 0.0, 46.08]], "symbols": "O O Zr Ge O O O O Zr Zr O O O O Zr Ge O O O O Zr Zr O O O O Zr Ge O O O O Zr Zr O O O O Zr Ge O O O O Zr Zr O O O O Zr Ge O O O O Zr Zr O O O O Zr Ge O O O O Zr Zr O O O O Zr Ge O O O O Zr Zr O O O O Zr Ge O O O O Zr Zr O O Si Si Ti Ti Ti Ti Si Si Si Si Ti Ti Ti Ti Si Si Si Si Ti Ti Ti Ti Si Si Si Si Ti Ti Ti Ti Si Si Si Si Ti Ti Ti Ti Si Si", "substrate_atoms": 96, "positions_from_the_learned_potential_A": [[3.66, 3.67, 6.93], [1.33, 1.34, 6.93], [5.0, 0.0, 7.87], [2.5, 2.51, 7.64], [3.58, 1.42, 8.6], [1.42, 3.58, 8.6], [0.96, 0.97, 9.53], [4.04, 4.04, 9.53], [5.01, 2.51, 10.42], [2.5, 0.0, 10.42], [3.48, 1.53, 11.35], [1.53, 3.48, 11.35], [1.07, 1.07, 12.12], [3.94, 3.94, 12.12], [2.5, 2.5, 13.05], [0.0, 0.0, 13.05], [1.07, 3.94, 13.99], [3.94, 1.07, 13.99], [3.49, 3.49, 14.72], [1.52, 1.52, 14.72], [2.5, 0.0, 15.67], [0.0, 2.5, 15.67], [0.99, 4.02, 16.62], [4.02, 0.99, 16.62], [3.57, 3.57, 17.34], [1.44, 1.44, 17.34], [0.0, 0.0, 18.28], [2.5, 2.5, 18.28], [3.57, 1.44, 19.22], [1.44, 3.57, 19.22], [0.99, 0.99, 19.94], [4.02, 4.02, 19.94], [0.0, 2.5, 20.89], [2.5, 0.0, 20.89], [3.5, 1.5, 21.9], [1.53, 3.49, 21.87], [1.06, 1.09, 22.62], [3.94, 3.92, 22.62], [2.5, 2.5, 23.52], [5.0, 0.01, 23.51], [1.15, 3.98, 24.42], [3.91, 0.99, 24.54], [3.56, 3.44, 25.25], [1.46, 1.51, 25.22], [2.41, 9.96, 26.09], [4.97, 2.39, 26.21], [1.32, 3.8, 26.98], [3.53, 1.2, 27.16], [3.66, 8.68, 6.93], [1.33, 6.35, 6.93], [5.0, 5.01, 7.87], [2.5, 7.51, 7.64], [3.58, 6.43, 8.6], [1.42, 8.59, 8.6], [0.96, 5.97, 9.53], [4.04, 9.05, 9.53], [5.01, 7.52, 10.42], [2.5, 5.01, 10.42], [3.48, 6.54, 11.35], [1.53, 8.49, 11.35], [1.07, 6.08, 12.12], [3.94, 8.95, 12.12], [2.5, 7.51, 13.05], [0.0, 5.01, 13.05], [1.07, 8.95, 13.99], [3.94, 6.08, 13.99], [3.49, 8.5, 14.72], [1.52, 6.53, 14.72], [2.5, 5.01, 15.67], [0.0, 7.51, 15.67], [0.99, 9.03, 16.62], [4.02, 5.99, 16.62], [3.57, 8.58, 17.34], [1.44, 6.44, 17.34], [0.0, 5.01, 18.28], [2.5, 7.51, 18.28], [3.57, 6.44, 19.22], [1.44, 8.58, 19.22], [0.99, 5.99, 19.94], [4.02, 9.03, 19.94], [0.0, 7.51, 20.89], [2.5, 5.01, 20.89], [3.5, 6.52, 21.87], [1.51, 8.51, 21.86], [1.08, 6.1, 22.57], [3.93, 8.94, 22.63], [2.51, 7.52, 23.48], [0.04, 4.99, 23.48], [1.07, 8.94, 24.41], [3.98, 6.06, 24.44], [3.43, 8.41, 25.32], [1.55, 6.54, 25.16], [2.58, 5.04, 26.01], [0.0, 7.4, 26.09], [0.7, 9.15, 26.92], [4.16, 5.82, 27.04], [4.18, 4.28, 39.15], [3.16, 9.3, 39.15], [3.04, 1.84, 38.73], [4.3, 6.85, 38.73], [1.76, 4.84, 38.32], [0.57, 9.85, 38.32], [0.58, 2.48, 38.46], [1.75, 7.49, 38.45], [4.26, 1.54, 36.6], [3.08, 6.54, 36.6], [3.07, 9.17, 36.5], [4.27, 4.16, 36.51], [1.8, 2.14, 36.0], [0.53, 7.15, 36.0], [0.66, 9.77, 35.83], [1.67, 4.77, 35.83], [4.2, 8.83, 34.21], [3.14, 3.82, 34.21], [3.06, 6.44, 34.07], [4.28, 1.44, 34.07], [1.77, 9.42, 33.58], [0.56, 4.42, 33.58], [0.63, 7.05, 33.44], [1.7, 2.04, 33.48], [4.18, 6.12, 31.76], [3.14, 1.1, 31.81], [3.02, 3.73, 31.69], [4.3, 8.73, 31.65], [1.76, 6.71, 31.15], [0.55, 1.7, 31.25], [0.58, 4.33, 31.06], [1.77, 9.33, 31.04], [4.18, 3.34, 29.37], [3.15, 8.35, 29.21], [3.18, 0.96, 29.2], [4.23, 5.96, 29.12], [1.7, 3.9, 28.86], [0.6, 8.96, 28.83], [0.74, 1.5, 28.79], [1.67, 6.53, 28.58]], "relaxed_positions_A": [[3.66, 3.67, 6.93], [1.33, 1.34, 6.93], [5.0, 0.0, 7.87], [2.5, 2.51, 7.64], [3.58, 1.42, 8.6], [1.42, 3.58, 8.6], [0.96, 0.97, 9.53], [4.04, 4.04, 9.53], [5.01, 2.51, 10.42], [2.5, 0.0, 10.42], [3.48, 1.53, 11.35], [1.53, 3.48, 11.35], [1.07, 1.07, 12.12], [3.94, 3.94, 12.12], [2.5, 2.5, 13.05], [0.0, 0.0, 13.05], [1.07, 3.94, 13.99], [3.94, 1.07, 13.99], [3.49, 3.49, 14.72], [1.52, 1.52, 14.72], [2.5, 0.0, 15.67], [0.0, 2.5, 15.67], [0.99, 4.02, 16.62], [4.02, 0.99, 16.62], [3.57, 3.57, 17.34], [1.44, 1.44, 17.34], [0.0, 0.0, 18.28], [2.5, 2.5, 18.28], [3.57, 1.44, 19.22], [1.44, 3.57, 19.22], [0.99, 0.99, 19.94], [4.02, 4.02, 19.94], [0.0, 2.5, 20.89], [2.5, 0.0, 20.89], [3.49, 1.51, 21.86], [1.53, 3.48, 21.83], [1.06, 1.08, 22.59], [3.95, 3.93, 22.59], [2.5, 2.5, 23.54], [5.0, 0.01, 23.52], [1.14, 3.97, 24.39], [3.9, 1.0, 24.5], [3.55, 3.46, 25.23], [1.45, 1.49, 25.2], [2.41, 9.97, 26.12], [4.98, 2.41, 26.21], [1.33, 3.79, 26.96], [3.57, 1.19, 27.13], [3.66, 8.68, 6.93], [1.33, 6.35, 6.93], [5.0, 5.01, 7.87], [2.5, 7.51, 7.64], [3.58, 6.43, 8.6], [1.42, 8.59, 8.6], [0.96, 5.97, 9.53], [4.04, 9.05, 9.53], [5.01, 7.52, 10.42], [2.5, 5.01, 10.42], [3.48, 6.54, 11.35], [1.53, 8.49, 11.35], [1.07, 6.08, 12.12], [3.94, 8.95, 12.12], [2.5, 7.51, 13.05], [0.0, 5.01, 13.05], [1.07, 8.95, 13.99], [3.94, 6.08, 13.99], [3.49, 8.5, 14.72], [1.52, 6.53, 14.72], [2.5, 5.01, 15.67], [0.0, 7.51, 15.67], [0.99, 9.03, 16.62], [4.02, 5.99, 16.62], [3.57, 8.58, 17.34], [1.44, 6.44, 17.34], [0.0, 5.01, 18.28], [2.5, 7.51, 18.28], [3.57, 6.44, 19.22], [1.44, 8.58, 19.22], [0.99, 5.99, 19.94], [4.02, 9.03, 19.94], [0.0, 7.51, 20.89], [2.5, 5.01, 20.89], [3.49, 6.53, 21.84], [1.52, 8.5, 21.83], [1.07, 6.09, 22.55], [3.93, 8.94, 22.6], [2.5, 7.52, 23.49], [0.03, 4.99, 23.48], [1.06, 8.92, 24.38], [3.96, 6.07, 24.4], [3.41, 8.41, 25.31], [1.54, 6.52, 25.14], [2.58, 5.06, 26.04], [0.01, 7.41, 26.08], [0.7, 9.13, 26.9], [4.21, 5.81, 27.0], [4.19, 4.33, 39.17], [3.17, 9.35, 39.16], [3.04, 1.89, 38.75], [4.31, 6.9, 38.75], [1.77, 4.89, 38.34], [0.58, 9.9, 38.34], [0.59, 2.53, 38.47], [1.76, 7.54, 38.47], [4.27, 1.59, 36.61], [3.09, 6.59, 36.61], [3.08, 9.22, 36.52], [4.28, 4.21, 36.52], [1.81, 2.19, 36.02], [0.54, 7.2, 36.02], [0.67, 9.82, 35.84], [1.68, 4.82, 35.84], [4.21, 8.88, 34.23], [3.15, 3.87, 34.23], [3.07, 6.49, 34.09], [4.29, 1.49, 34.09], [1.78, 9.47, 33.6], [0.57, 4.47, 33.6], [0.64, 7.09, 33.44], [1.71, 2.08, 33.48], [4.19, 6.13, 31.77], [3.15, 1.1, 31.82], [3.03, 3.75, 31.69], [4.32, 8.73, 31.65], [1.77, 6.7, 31.15], [0.57, 1.7, 31.25], [0.58, 4.33, 31.06], [1.78, 9.32, 31.05], [4.19, 3.32, 29.36], [3.16, 8.32, 29.2], [3.17, 0.92, 29.21], [4.25, 5.92, 29.08], [1.72, 3.87, 28.84], [0.61, 8.96, 28.82], [0.74, 1.5, 28.79], [1.68, 6.52, 28.58]], "largest_force_eV_per_A": 0.013}, "run_times": ["structure search with the learned potential PET-MAD and D3 (136 atoms): 426 s on 16 vCPUs (AMD EPYC).", "r²SCAN+rVV10 potentials and edges of a bulk crystal in our DFT code (12 atoms): 9 s on 16 vCPUs (Intel Xeon).", "HSE06 band edges of a bulk crystal in our DFT code (12 atoms): 13 s on 16 vCPUs (AMD EPYC).", "r²SCAN+rVV10 relaxation of a slab in our DFT code, 5 runs (40 to 136 atoms): 26 to 359 s each on 16 vCPUs (AMD EPYC).", "r²SCAN+rVV10 single point of a slab in our DFT code, 5 runs (40 to 136 atoms): 20 to 292 s each on 16 vCPUs (AMD EPYC, Intel Xeon)."]}